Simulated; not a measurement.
{"formula": "Sr3WN4", "space_group": "C2/c", "property": "band gap", "method": {"name": "HSE06, without phonons or spin–orbit coupling, but for the values that name the coupling", "program": "dft", "known_error": "In our tests on 150 semiconductors to which it gave 1 to 4 eV, HSE06 missed the measured gap by 0.3 eV on average, and was up to about 1 eV too narrow in ionic ones."}, "notes": ["The change that spin–orbit coupling makes to the gap is from HSE06 made self-consistent with it.", "Coordinates of k are in the reciprocal axes of the conventional cell."], "structure": {"cell": {"a": 17.885, "b": 10.337, "c": 9.929, "beta": 98.07}, "sites": [["Sr", "4e", 0, 0.0151, 0.25], ["Sr", "8f", 0.0222, 0.3388, 0.5887], ["Sr", "8f", 0.1534, 0.2342, 0.0999], ["Sr", "8f", 0.1774, 0.1287, 0.4536], ["Sr", "8f", 0.1858, 0.4653, 0.7996], ["W", "4e", 0, 0.3359, 0.25], ["W", "8f", 0.1756, 0.1478, 0.7883], ["N", "8f", 0.0508, 0.2237, 0.378], ["N", "8f", 0.0655, 0.4346, 0.1576], ["N", "8f", 0.0977, 0.2538, 0.836], ["N", "8f", 0.139, 0.0017, 0.692], ["N", "8f", 0.2348, 0.2464, 0.6842], ["N", "8f", 0.2394, 0.0943, 0.9436]], "relaxed_in": "r²SCAN", "starting_structure": "a guess, made by putting other elements into another crystal's structure, and relaxing or resizing it with learned potentials"}, "values": {"band_gap_eV": 3.05, "gap_type": "direct", "valence_top_at": "Γ", "conduction_bottom_at": "Γ", "least_direct_gap_eV": 3.05, "band_gap_with_spin_orbit_eV": 3.05, "least_direct_gap_with_spin_orbit_eV": 3.05}, "ground_state": {"method": "r²SCAN", "program": "dft", "energy_above_hull_meV_per_atom": 0, "band_gap_eV": 2.4, "band_gap_with_spin_orbit_eV": 2.4, "magnetic_order": "none"}, "notes_on_the_results": {"notes": ["The valence bands are as high at a point near k = (0, 0.4, 0), to within 0.01 eV."]}, "run_times": {"this_property": ["HSE06 single point with band energies, 2 runs (48 atoms): 29 s (6 k-points, bands at 2 k-points) and 57 s (15 k-points, bands at 5 k-points) on 32 vCPUs (Intel Xeon).", "HSE06+SOC single point with band energies (48 atoms, 6 k-points, bands at 2 k-points): 3.5 min on 32 vCPUs (Intel Xeon).", "Together these used 2.6 vCPU-hours."]}}